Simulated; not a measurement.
{"reaction": "Rh(acac)(CO) + HBr → RhH(acac)Br(CO)", "what": "Oxidative addition in the gas: the metal inserts into the Br–H bond of HBr.", "abbreviations": {"acac": "acetylacetonate, C5H7O2"}, "about": "One reaction of two uncharged molecules in the gas. The first is a precursor for atomic layer or chemical vapour deposition, a fragment of one or the product of its earlier exchanges, and the other a co-reactant, etchant, by-product or radical that it may meet. Such reactions run where doses overlap, and are only analogues of those on a surface. The reaction was listed by rule, so the same pair may react faster in another way, and its molecules may never have been made. Each is taken as a monomer, though some, such as BH3 and many of Al's, dimerise. Formulas show which atoms are joined, and no multiple bonds.", "method": {"program": "PySCF 2.15.1, in Gaussian basis sets with density fitting. Elements beyond Kr have scalar-relativistic core potentials, and lighter ones no relativity.", "search": "The learned potential OrbMol-v2 searched each molecule's shapes, conformers and spins. It sought the path from random guesses with the bonds half made, and by drawing the free molecules together, and followed each saddle down on both sides. Isomers of one complex are taken to interconvert freely.", "structures": "The lowest few forms of each molecule and the lowest path's saddles were relaxed in ωB97X-D3(BJ), in def2-TZVP with def2-SVP on C and H. So were that path's intermediates, and the reactants' complex and the deepest one where the potential binds them by over 34 kJ/mol, in one whole spin. That functional also gave the harmonic vibrations (by finite differences), the dipoles, the Mayer bond orders and the Hirshfeld charges, whose free atoms are spherical, spin-restricted Hartree–Fock ones.", "energies": "Single points on those structures in def2-TZVPD, with no counterpoise correction. ωB97M-V is the main method, and each molecule has the spin that is lowest in it. Open shells are unrestricted, and so is a singlet saddle, pair's complex or molecule with a partly filled d shell, where ωB97X-D3(BJ) finds that lower. Those states were tested for stability only in that functional, from which the others start. The d⁰ molecules of Cr, Ru and Os were tested too, unless a doubt says otherwise, but are taken as open shells only where all four functionals prefer that by 8 kJ/mol or more, since exact exchange favours it. Other singlet molecules are restricted and untested. r²SCAN has no exact exchange, and usually puts barriers too low. Spin–orbit coupling is left out, but for the levels of free O, OH and halogen atoms, which are from separate first-order PBE0 runs in our DFT code.", "thermal_terms": "Ideal gases at 1 bar, of rigid rotors with unscaled harmonic vibrations, each in one conformer. The entropy of modes under about 100 cm⁻¹ is damped by Grimme's formula. All the methods share these terms.", "rates": "Transition-state theory from the free reactants over each saddle, with Eckart's tunnelling. That is in series with their meeting, as hard spheres 5 Å across, and with the products' parting, by detailed balance with such a meeting (or for a single product, with its falling apart at kT/h). They're forward rates, in the limit of high pressure, with any complex in a steady state. An error of 10 kJ/mol changes one eightfold at 300 °C. The shared entropies' error can be tenfold too, and isn't in the spread."}, "known_errors": ["Against measurements on small molecules, ωB97M-V missed three of our five marks. Its reaction enthalpies are off by 7 kJ/mol on average (8%) in 27 cases with no transition metal, which passed, and by 20 (24%) in 14 with one, which missed. Its 16 rates of abstraction are off threefold on average, which passed. Its 12 other rates are off twentyfold, and their changes between like cases by 106%, which missed. The worst are its only two of transition metals: Ti(NMe2)4 with NH3 is ten million times too slow, for no known reason, and Fe(CO)4 with H2, which changes spin, 20,000 times too fast. Its 20 activation energies are off by 7 kJ/mol (42%), which missed. In that order CCSD(T), which lacks that Ti case, is off by 6%, 16%, elevenfold, eightfold and 21%. Four more cases have no calculated rate. Nearly all the rates are of silanes and germanes, and none is of Mo, W, Ru, Rh or Ir, nor of an exchange between centres, a silylation, an addition to an oxo or a transfer of O.", "In 47 random cases with a rate, most of them small, a separate search from other random starts gave one over ten times higher in 1 (2%), by 300,000 times, and over ten times lower in 2.", "DFT refines only the potential's lowest saddle for a stage, unless that fails. "], "molecules": {"Rh(acac)(CO)": {"spin": "singlet", "other_spins_over_it_kJ_mol": {"triplet": {"ωB97M-V": 34.5, "PW6B95-D3(BJ)": 41.9, "PBE0-D3(BJ)": 36.0, "r²SCAN-D4": 41.9}}, "charges_e": ["Rh +0.26"], "dipole_D": 2.96, "symmetry_number": 1}, "HBr": {"spin": "singlet", "reacting_bonds": ["Br–H 1.42 Å, order 0.99"], "charges_e": ["Br -0.10"], "dipole_D": 0.95, "symmetry_number": 1}, "RhH(acac)Br(CO)": {"spin": "singlet", "reacting_bonds": ["Rh–Br 2.41 Å, order 0.95", "Rh–H 1.49 Å, order 0.96"], "charges_e": ["Rh +0.40"], "dipole_D": 5.92, "symmetry_number": 1}}, "the_parted_bond_in_the_product": "Br–H 2.82 Å, order 0.02", "reaction_enthalpy_at_298_K_kJ_mol": {"ωB97M-V": -137.9, "PW6B95-D3(BJ)": -134.0, "PBE0-D3(BJ)": -144.0, "r²SCAN-D4": -164.6, "range": "30.6 kJ/mol, 21% of their mean size", "signs": "agree"}, "of_which_zero_point_kJ_mol": 9.4, "reaction_entropy_at_298_K_J_mol_K": -146.6, "ωB97M-V_reaction_free_energy_at_1_bar_kJ_mol": {"100 °C": -82.9, "200 °C": -67.7, "300 °C": -52.7, "400 °C": -37.7}, "paths": [{"whole_spin": "singlet", "tries": 80, "path": "The lowest found. A lower one may exist.", "stages": [{"no_barrier": "On the potential the free reactants can fall together into the product with no barrier. ωB97X-D3(BJ) single points at 21 places on that approach, from +3 to -157 kJ/mol over those molecules in their lowest spins, show none over 4 kJ/mol, though one between two of them wouldn't show, and that functional and basis tend to bind more than ωB97M-V does."}], "lowest_complexes_found": [{"what": "the reactants' complex", "enthalpy_over_the_free_reactants_at_298_K_kJ_mol": {"ωB97M-V": -80.9, "PW6B95-D3(BJ)": -79.4, "PBE0-D3(BJ)": -84.2, "r²SCAN-D4": -86.7, "range": "7.3 kJ/mol, 9% of their mean size", "signs": "agree"}, "entropy_at_298_K_J_mol_K": -141.3, "parting": ["Br–H 1.43 Å, order 0.93"], "forming": ["Rh–Br 2.48 Å, order 0.50", "Rh–H 2.86 Å, order 0.00"], "charge_on_the_first_reactants_atoms_e": -0.19}]}], "rates": {"no_saddle": "The methods enter only by the reaction's free energy, so their agreement says nothing of the rate's error.", "°C": [100, 200, 300, 400], "log10_rate_constant_cm3_per_molecule_and_s": {"hard spheres": [-9.5, -9.5, -9.5, -9.4]}, "ωB97M-V_log10_chance_per_collision": [0.0, 0.0, 0.0, 0.0], "ωB97M-V_limited_at_300_°C_by": "the reactants' meeting, so this is only a ceiling, and the need to line up can make the real rate far lower"}, "doubts": ["A single product has to lose its energy in collisions, so at a reactor's low pressure the rate can be far lower, or the product may fall apart in another way."], "run_times": ["search over shapes, conformers and spins, with the learned potential OrbMol-v2, 3 runs (2 to 19 atoms): 14 to 58 s each on 4 vCPUs (AMD EPYC, Intel Xeon).", "ωB97X-D3(BJ) relaxations and vibrations, and single points in four functionals, in PySCF (17 atoms): 3,216 s on 8 vCPUs (AMD EPYC).", "ωB97X-D3(BJ) relaxations and vibrations, and single points in four functionals, in PySCF (2 atoms): 10 s on 4 vCPUs (AMD EPYC).", "ωB97X-D3(BJ) relaxations and vibrations, and single points in four functionals, in PySCF (19 atoms): 2,843 s on 16 vCPUs (AMD EPYC).", "search for a reaction's path, with the learned potential OrbMol-v2 (19 atoms): 457 s on 16 vCPUs (AMD EPYC).", "ωB97X-D3(BJ) single points along a path, in PySCF (19 atoms): 1,423 s on 16 vCPUs (Intel Xeon).", "ωB97X-D3(BJ) relaxation of a complex, its vibrations, and single points in four functionals, in PySCF (19 atoms): 2,281 s on 16 vCPUs (AMD EPYC)."]}